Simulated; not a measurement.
{"formula": "CsAuBr6", "space_group": "P-1", "property": "Bader charges", "method": {"name": "r²SCAN+rVV10, with Bader's analysis of the density", "program": "our DFT code", "known_error": "In our tests on over 100 crystals, our DFT code's and VASP's mean charges of an element differed by 0.01 e in the median, and by about 0.3 e at most, in perchlorates, where our DFT code's match a calculation with all the electrons."}, "notes": ["Sites are numbered by element in the order of the structure's list, and are given only where an element's atoms differ by 0.05 e or more.", "A Bader charge is not an oxidation state: in a salt it's usually smaller, and in an alloy it also counts how the atoms share the space.", "Our own script averages the atoms' charges, and gives any maximum of the density on a bond between two like atoms of a non-metal or metalloid to those atoms.", "The values leave out spin–orbit coupling.", "The remaining notes are on the crystal's structure and ground state.", "In our tests on compounds of Rh, Ir, Pd, Pt or Au with oxygen or a halogen, the gap in r²SCAN+rVV10 was typically 30 to 50% narrower than HSE06's, which may itself be too wide."], "structure": {"cell": {"a": 4.789, "b": 7.175, "c": 8.735, "alpha": 98.31, "beta": 91.5, "gamma": 113.99}, "sites": [["Cs", "1a", 0, 0, 0], ["Au", "1f", 0.5, 0, 0.5], ["Br", "2i", 0.2064, 0.5816, 0.1046], ["Br", "2i", 0.2998, 0.2358, 0.638], ["Br", "2i", 0.347, 0.7783, 0.6983]], "relaxed_in": "r²SCAN+rVV10", "starting_structure": "a guess, made by putting other elements into another crystal's structure, and relaxing or resizing it with learned potentials"}, "values": {"mean_charges_e": {"Cs": 0.85, "Au": 0.55, "Br": -0.23}, "charges_of_unlike_sites_e": {"Br1": -0.13, "Br2": -0.23, "Br3": -0.34}, "mean_basin_volumes_Å3": {"Cs": 37.2, "Au": 21.8, "Br": 35.0}}, "ground_state": {"method": "r²SCAN+rVV10", "program": "our DFT code", "energy_above_hull_meV_per_atom": 4, "magnetic_order": "none"}, "run_times": {"this_property": ["Our DFT code, r²SCAN+rVV10 single point with Bader charges (8 atoms, 160 k-points): 12 s on 16 vCPUs (Intel Xeon)."]}}